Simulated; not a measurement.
{"title": "Diffusion of Al through orthorhombic MoN, as an interstitial", "series": ["Al in conducting nitrides, between the sites", "Guests in orthorhombic MoN, between the sites"], "method": "Plane-wave PAW DFT in our DFT code, in a neutral periodic cell of the ideal crystal, of fixed size, at 0 K, with no zero-point energy or spin–orbit coupling. The learned potential PET-OMat-S 1.0 proposed starting structures, and gives none of the values. r²SCAN relaxed them with quicker settings: a 2×2×2 k-mesh, a smearing of 0.2 eV, coarser grids, larger cores for a host's late metals, and plane waves that fade out around 390 eV. r²SCAN's energies are single points at those structures, on a 7×7×6 mesh (interpolated from a coarser one) with that cutoff at 510 eV and a search for lower electronic and magnetic states, and are extrapolated from a smearing of 0.1 eV to none. PBEsol, RPBE and optB86b-vdW gave single points on the coarse mesh, with spin only where r²SCAN has moments and with those structures stretched to each one's own lattice, and take r²SCAN's correction for the mesh. HSE06 did likewise at r²SCAN's lattice, for r²SCAN's lowest form and highest saddle alone, though a hybrid on so coarse a mesh is unreliable in a conductor.", "search": "The potential found 14 forms and tried 65 paths between them. r²SCAN then made 20 relaxations, screened the saddles that could matter by single points, and made 17 climbing-image elastic bands, from bent starts. No saddle's vibrations were calculated. The search lets the guest push out a host atom that stays near, but adds no other defect to the ideal crystal. This is diffusion through the perfect lattice, while in a real film grain boundaries are often much faster.", "definitions": "The migration barrier is the highest saddle of the lowest path found on which the guest can travel without end, over the defect's lowest form. The highest saddle over the guest's own element is the solution energy plus the barrier. The guest comes from face-centred cubic Al. A relaxation volume is by how much the defect would swell the crystal at a fixed shape (which the bulk modulus also assumes), and directions are on the conventional cell's three axes.", "known_errors": "Interstitials' barriers in compounds haven't been checked against measurements. In tests, a final mesh 1.6 times as dense moved 9 barriers by 0.01 eV on average (0.4% of their size, and 0.03 eV at most), and 21 vacancies' formation energies by 0.03 eV on average (1.4% of their size, and 0.13 eV at most). Cells of twice the size moved 14 barriers by 0.09 eV on average (3.0% of their size, and 0.39 eV at most), and 12 vacancies' formation energies by 0.07 eV on average (2.3% of their size, and 0.29 eV at most). VASP in our DFT code's place moved 7 barriers by 0.01 eV on average (0.3% of their size, and 0.02 eV at most), and 4 vacancies' formation energies by 0.01 eV on average (0.3% of their size, and 0.02 eV at most). The search can miss a lower path or form. Of 53 routes that a test searched again, twice as hard and with other potentials, 4 ended with a saddle or a resting form over 0.1 eV lower, and 2 with one that much higher, by up to 23% of the barrier. ", "doubts": ["Some of these results are doubtful; see the notes after them."], "host": {"name": "orthorhombic MoN", "structure": "MnP type, a distortion of the NiAs stacking, as a model of the hexagonal δ phase, which is unstable at 0 K in r²SCAN", "space_group": "Pnma (62)", "r²SCAN lattice constants, Å": [5.619, 2.854, 5.016], "r²SCAN bulk modulus, GPa": 355, "supercell": "96 sites, at least 10.24 Å from their images", "formation energy, eV per atom": {"r²SCAN": -0.51, "PBEsol": -0.61, "RPBE": -0.22, "optB86b-vdW": -0.59}, "r²SCAN mean Bader charges, e": {"Mo": 1.48, "N": -1.48}, "r²SCAN chemical potentials, in eV from the pure elements'": {"Mo-rich": {"Mo": 0.0, "N": -1.03}, "N-rich": {"Mo": -1.03, "N": 0.0}}}, "values": {"migration barrier, eV": {"r²SCAN": 2.44, "PBEsol": 2.46, "RPBE": 2.04, "optB86b-vdW": 2.35, "HSE06": 2.6}, "solution energy, eV": {"r²SCAN": 6.25, "PBEsol": 6.52, "RPBE": 6.15, "optB86b-vdW": 6.25}, "highest saddle over the guest's own element, eV": {"r²SCAN": 8.68, "PBEsol": 8.99, "RPBE": 8.19, "optB86b-vdW": 8.6}, "directions": "That barrier is for travel along [0 1 0] or any equivalent.", "migration barrier in all three dimensions, eV": {"r²SCAN": 2.79, "PBEsol": 2.65, "RPBE": 2.34, "optB86b-vdW": 2.58}, "agreement": "r²SCAN, PBEsol, RPBE and optB86b-vdW put the migration barrier from 2.04 to 2.46 eV, a spread of 17% of r²SCAN's value."}, "rates": {"about": "Each is log₁₀ of a rate in s⁻¹, as ν exp(−E/kT) with that functional's energy. ν is 4.7 THz, the frequency in a sine-shaped well of the limiting hop's r²SCAN height, length and mass. That leaves out the entropy and the number of equivalent hops, which can add two or more decades, and an error of 0.1 eV is 0.75 decades at 400 °C.", "one interstitial's passages over the highest saddle": {"100 °C": {"r²SCAN": -20.2, "PBEsol": -20.6, "RPBE": -14.8, "optB86b-vdW": -19.1}, "400 °C": {"r²SCAN": -5.6, "PBEsol": -5.8, "RPBE": -2.6, "optB86b-vdW": -5.0}, "800 °C": {"r²SCAN": 1.2, "PBEsol": 1.1, "RPBE": 3.1, "optB86b-vdW": 1.6}}}, "the lowest form, in r²SCAN": {"form": "The guest lies off the sites, 1.63 Å from the nearest.", "guest's nearest atoms' distances, Å": {"N": [1.79, 1.8, 1.8]}, "guest's Bader charge, e": 2.39, "guest's Bader volume, Å³": 2.9, "guest's moment, μB": 0.0, "relaxation volume, Å³": 14.9, "atoms around the guest (x y z from it, Å)": "N -0.06 1.55 -0.90; N -0.04 -1.59 -0.85; N -0.29 -0.03 1.78; Mo 1.31 1.64 1.06; Mo 1.31 -1.66 1.08; Mo 1.31 -0.07 -1.99; Mo -1.70 -0.06 -1.69; N 2.43 -0.02 0.00; Mo -1.69 1.59 0.79; Mo -1.68 -1.63 0.77; N -3.08 -0.02 -0.03; N -0.27 2.85 1.74; N -0.28 -2.89 1.73; N -0.23 -0.03 -3.41; Mo 1.25 0.02 3.25"}, "the highest saddle, in r²SCAN": {"on a hop in which": "an atom of Mo moves 1.3 Å", "guest's nearest atoms' distances, Å": {"N": [1.85, 1.89, 1.91], "Mo": [2.25, 2.3]}, "guest's Bader charge, e": 2.38, "guest's Bader volume, Å³": 3.5, "guest's moment, μB": 0.0, "relaxation volume, Å³": 23.3, "atoms around the guest (x y z from it, Å)": "N -0.94 -1.38 0.80; N -0.72 0.08 -1.75; N -0.88 1.48 0.81; Mo 2.23 0.20 0.12; Mo -2.28 0.12 -0.21; N 1.87 -1.44 -0.96; Mo 0.72 -1.29 2.30; N 1.92 1.73 -1.03; Mo 0.72 1.44 2.29; Mo 0.65 -2.85 0.12; N 2.29 0.08 2.02; Mo 0.66 3.02 0.11; Mo 0.67 -1.36 -2.70; Mo 0.68 1.54 -2.74; N -0.62 -2.79 -1.68; N -0.60 0.09 3.33; N -0.61 2.95 -1.69"}, "path": {"about": "Energies here are r²SCAN's with the quicker settings, over form A, which is the lowest with the final ones. These hops can be repeated without end, and each round advances the guest by 2.85 Å along [0 1 0] on average.", "forms": {"A": {"energy, eV": 0.0, "form": "The guest lies off the sites, 1.63 Å from the nearest."}, "B": {"energy, eV": 1.06, "form": "The guest is on a site of Mo, 0.59 Å from its centre. An atom of Mo (2.4 Å from the guest) lies off the sites, 1.92 Å from an atom of N."}, "C": {"energy, eV": 1.62, "form": "The guest is on a site of Mo, 0.41 Å from its centre. An atom of Mo (2.5 Å from the guest) lies off the sites, 1.88 Å from an atom of N."}, "D": {"energy, eV": 2.16, "form": "The guest lies off the sites, 0.77 Å from the nearest. Empty or shared sites: Mo (0.8 Å from the guest), Mo (3.6 Å from the guest). An atom of Mo (2.2 Å from the guest) lies off the sites, 1.92 Å from an atom of N. An atom of Mo (4.4 Å from the guest) lies off the sites, 1.92 Å from an atom of N."}}, "hops": [{"from": "A", "to": "B", "in which": "an atom of Mo moves 1.62 Å and the guest moves 1.52 Å", "top, eV": 1.4}, {"from": "B", "to": "C", "in which": "an atom of Mo moves 0.77 Å", "top, eV": 1.66}, {"from": "C", "to": "D", "in which": "an atom of Mo moves 1.3 Å", "top, eV": 2.35}, {"from": "D", "to": "C", "in which": "an atom of Mo moves 1.3 Å", "top, eV": 2.35}, {"from": "C", "to": "B", "in which": "an atom of Mo moves 0.77 Å", "top, eV": 1.66}, {"from": "B", "to": "A", "in which": "an atom of Mo moves 1.62 Å and the guest moves 1.52 Å", "top, eV": 1.4}]}, "notes_on_the_results": {"doubts": ["With the quicker settings the perfect supercell distorts by itself, and gains 0.07 eV. Its defects may distort it differently, so their energies are uncertain by about that much."]}, "run_times": ["r²SCAN relaxation of the perfect supercell, in our DFT code (96 atoms): 48 s on 16 vCPUs (AMD EPYC).", "r²SCAN single points at the full cutoff, on the fine mesh with a search for lower electronic states, and on the coarse mesh, in our DFT code, 5 runs (96 to 97 atoms): 607 to 1,406 s each on 16 vCPUs (AMD EPYC, Intel Xeon).", "single points in PBEsol, RPBE, optB86b-vdW, in our DFT code, 2 runs (96 to 97 atoms): 63 to 1,116 s each on 8 vCPUs (AMD EPYC, Intel Xeon).", "relaxations of a reference crystal or molecule in each functional, in our DFT code, 8 runs (1 to 8 atoms): 4 to 66 s each on 8 vCPUs (AMD EPYC).", "a search for forms and paths with the learned potential PET-OMat-S 1.0, which only proposes structures (97 atoms): 1,055 s on 8 vCPUs (AMD EPYC).", "a stretch of the search for the lowest path, which is many r²SCAN relaxations and elastic bands, in our DFT code, 3 runs (97 atoms): 2,606 to 3,030 s each on 16 vCPUs (AMD EPYC).", "single points in HSE06, in our DFT code (97 atoms): 41 s on one H200."]}